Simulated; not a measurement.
{"material": "a (111) superlattice of perovskite SrTiO₃ and LaAlO₃, with 3 and 1 planes of cations in turn, stress-free", "wanted": "its energy against competing phases", "series": ["a (111) superlattice of perovskite SrTiO₃ and another oxide, with 3 and 1 planes of cations in turn, stress-free: that oxide changes", "a (hkl) superlattice of perovskite SrTiO₃ and LaAlO₃, with 3 and 1 planes of cations in turn, stress-free: the layers' plane changes", "a (111) superlattice of perovskite SrTiO₃ and LaAlO₃, stress-free: the number of planes of each changes"], "method": "Plane-wave PAW DFT in VASP 6.6.1 (a patched build, r10), at 0 K and without spin, in a neutral periodic cell, Sr₆La₂Ti₆Al₂O₂₄. It has a cutoff of 600 eV, mostly the GW potentials, a correction for Pulay stress, and 8 k-points, moved a quarter of a step off Γ. The learned potential PET-MAD searched for distortions from 34 shaken starts, and PBEsol relaxed its lowest 3 minima and went on from the lowest. Each functional relaxed the atoms and the lattice itself, and went on downhill wherever a vibration at Γ was unstable, alone or with a strain, whose stiffness was taken from the learned potential. So only distortions with this cell's period were tried. Each other phase has its own search and relaxations, in a cell and on a k-mesh of its own. HSE06's energies are for the r²SCAN+rVV10 structures, as PBEsol's on a fine k-mesh plus the hybrid's change from it on a coarse one.", "definitions": "A formula unit is that of the undoped host, SrTiO₃, with its share of any added or missing atoms. Energies have no zero-point or thermal part, and no surfaces. A cell's framework is the bonds of the cations on Ti's sites, up to 1.3 times each one's mean length. The cell counts as its phase while it keeps most of the ideal framework's bonds, gains few others, and keeps roughly its shape, so it may be tilted, distorted, or rebuilt around a dopant. Coordinations are Hoppe's effective ones. Other compounds of these elements, which weren't tried, may lie lower.", "known_errors": ["These energies have no check against measurements for such oxides.", "No superlattice has a check against measurements.", "In four cases, finer k-meshes moved these energies by up to 1.5 meV per formula unit (6% of that difference), and HSE06's by up to 4 meV (1% of that one).", "The learned potential slightly favours polar forms. Of the first 135 cells that were searched again from another seed, two ended lower, by 1 and 4 meV per formula unit. "], "a_formula_unit_could_split_into": {"perovskite SrTiO₃": 0.75, "perovskite LaAlO₃": 0.25}, "its energy over the compounds into which it could split, in meV per formula unit": {"r²SCAN+rVV10": 23.7, "PBEsol": 19.3, "LDA": 15.1, "HSE06": 33.4, "methods_agree_on_the_sign": "yes"}, "each_phase_in_r²SCAN+rVV10": {"perovskite": {"space_group": "P1", "a_b_c_A": [3.872, 3.862, 3.865], "volume_per_formula_unit_A3": 57.8, "mean_bond_A_and_coordination": {"Sr": [2.723, 11.5], "La": [2.676, 11.1], "Ti": [1.946, 6.0], "Al": [1.91, 6.0]}, "framework's_bonds": {"ideal": 48, "lost": 0, "new": 0}, "largest_shift_from_an_ideal_site_A": 0.2, "HSE06_gap_eV": 3.97}, "perovskite SrTiO₃": {"space_group": "Cc", "a_b_c_A": [3.899, 3.899, 3.894], "volume_per_formula_unit_A3": 59.2, "mean_bond_A_and_coordination": {"Sr": [2.743, 11.7], "Ti": [1.949, 5.9]}, "framework's_bonds": {"ideal": 24, "lost": 0, "new": 0}, "largest_shift_from_an_ideal_site_A": 0.13, "HSE06_gap_eV": 3.49}, "perovskite LaAlO₃": {"space_group": "Imma", "a_b_c_A": [3.784, 3.775, 3.784], "volume_per_formula_unit_A3": 54.04, "mean_bond_A_and_coordination": {"La": [2.65, 11.4], "Al": [1.896, 6.0]}, "framework's_bonds": {"ideal": 24, "lost": 0, "new": 0}, "largest_shift_from_an_ideal_site_A": 0.18, "HSE06_gap_eV": 5.15}}, "run_times": ["a search with the learned potential PET-MAD, 3 runs (20 to 40 atoms): 97 to 343 s each on 16 vCPUs (AMD EPYC).", "PBEsol relaxation in VASP, 5 runs (40 atoms): 308 to 1,284 s each on 32 vCPUs (AMD EPYC, Intel Xeon).", "PBEsol forces on displaced atoms in VASP, 7 runs (40 atoms): 1,320 to 2,120 s each on 32 vCPUs (AMD EPYC, Intel Xeon).", "r²SCAN+rVV10 relaxation in VASP, 3 runs (40 atoms): 847 to 2,117 s each on 32 vCPUs (AMD EPYC, Intel Xeon).", "PBEsol permittivity and Born charges by perturbation theory in VASP, 2 runs (40 atoms): 1,981 to 3,132 s each on 32 vCPUs (AMD EPYC).", "r²SCAN+rVV10 forces on displaced atoms in VASP, 7 runs (40 atoms): 682 to 1,625 s each on 32 vCPUs (AMD EPYC, Intel Xeon).", "r²SCAN+rVV10 relaxation under constant forces in VASP, 4 runs (40 atoms): 800 to 1,670 s each on 32 vCPUs (AMD EPYC, Intel Xeon).", "r²SCAN+rVV10 levels on a fine mesh in VASP (40 atoms): 830 s on 32 vCPUs (AMD EPYC).", "PBEsol relaxation under constant forces in VASP, 2 runs (40 atoms): 318 to 715 s each on 32 vCPUs (AMD EPYC, Intel Xeon).", "PBEsol levels on a fine mesh in VASP, 2 runs (40 atoms): 331 to 739 s each on 32 vCPUs (AMD EPYC, Intel Xeon).", "LDA relaxation in VASP (40 atoms): 441 s on 32 vCPUs (Intel Xeon).", "LDA forces on displaced atoms in VASP, 4 runs (40 atoms): 214 to 1,210 s each on 32 vCPUs (AMD EPYC).", "LDA permittivity and Born charges by perturbation theory in VASP (40 atoms): 1,939 s on 32 vCPUs (AMD EPYC).", "LDA relaxation under constant forces in VASP, 2 runs (40 atoms): 292 to 396 s each on 32 vCPUs (AMD EPYC, Intel Xeon).", "LDA levels on a fine mesh in VASP (40 atoms): 280 s on 32 vCPUs (Intel Xeon).", "HSE06 single point in VASP, 3 runs (20 to 40 atoms): 255 to 1,596 s each on 32 vCPUs (AMD EPYC, Intel Xeon).", "dielectric-dependent hybrid single point in VASP (40 atoms): 796 s on 32 vCPUs (AMD EPYC).", "PBEsol relaxation in VASP, 6 runs (20 atoms): 97 to 380 s each on 16 vCPUs (AMD EPYC, Intel Xeon).", "PBEsol forces on displaced atoms in VASP, 4 runs (20 atoms): 868 to 1,289 s each on 16 vCPUs (AMD EPYC, Intel Xeon).", "r²SCAN+rVV10 relaxation in VASP, 3 runs (20 atoms): 293 to 1,237 s each on 16 vCPUs (AMD EPYC).", "PBEsol permittivity and Born charges by perturbation theory in VASP, 2 runs (20 atoms): 805 to 1,308 s each on 16 vCPUs (AMD EPYC).", "r²SCAN+rVV10 forces on displaced atoms in VASP, 5 runs (20 atoms): 537 to 840 s each on 16 vCPUs (AMD EPYC).", "LDA relaxation in VASP, 2 runs (20 atoms): 229 to 856 s each on 16 vCPUs (AMD EPYC).", "LDA forces on displaced atoms in VASP, 3 runs (20 atoms): 135 to 360 s each on 16 vCPUs (AMD EPYC).", "PBEsol levels on a fine mesh in VASP, 2 runs (20 atoms): 130 to 176 s each on 16 vCPUs (AMD EPYC)."]}